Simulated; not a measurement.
{"reaction": "ScBr3 + SiH4 → Sc(SiH3)Br2 + HBr", "what": "Silylation in the gas: the SiH3 of SiH4 takes the place of Br on Sc, and that leaves with its H.", "about": "One reaction of two uncharged molecules in the gas. The first is a precursor for atomic layer or chemical vapour deposition, a fragment of one or the product of its earlier exchanges, and the other a co-reactant, etchant, by-product or radical that it may meet. Such reactions run where doses overlap, and are only analogues of those on a surface. The reaction was listed by rule, so the same pair may react faster in another way, and its molecules may never have been made. Each is taken as a monomer, though some, such as BH3 and many of Al's, dimerise. Formulas show which atoms are joined, and no multiple bonds.", "method": {"program": "PySCF 2.15.1, in Gaussian basis sets with density fitting. Elements beyond Kr have scalar-relativistic core potentials, and lighter ones no relativity.", "search": "The learned potential OrbMol-v2 searched each molecule's shapes, conformers and spins. It sought the path from random guesses with the bonds half made, and by drawing the free molecules together, and followed each saddle down on both sides. Isomers of one complex are taken to interconvert freely.", "structures": "The lowest few forms of each molecule and the lowest path's saddles were relaxed in ωB97X-D3(BJ), in def2-TZVP with def2-SVP on C and H. So were that path's intermediates, and the reactants' complex and the deepest one where the potential binds them by over 34 kJ/mol, in one whole spin. That functional also gave the harmonic vibrations (by finite differences), the dipoles, the Mayer bond orders and the Hirshfeld charges, whose free atoms are spherical, spin-restricted Hartree–Fock ones.", "energies": "Single points on those structures in def2-TZVPD, with no counterpoise correction. ωB97M-V is the main method, and each molecule has the spin that is lowest in it. Open shells are unrestricted, and so is a singlet saddle, pair's complex or molecule with a partly filled d shell, where ωB97X-D3(BJ) finds that lower. Those states were tested for stability only in that functional, from which the others start. The d⁰ molecules of Cr, Ru and Os were tested too, unless a doubt says otherwise, but are taken as open shells only where all four functionals prefer that by 8 kJ/mol or more, since exact exchange favours it. Other singlet molecules are restricted and untested. r²SCAN has no exact exchange, and usually puts barriers too low. Spin–orbit coupling is left out, but for the levels of free O, OH and halogen atoms, which are from separate first-order PBE0 runs in our DFT code.", "CCSD(T)": "On restricted Hartree–Fock orbitals with a frozen core, in def2-TZVPP, plus MP2's change on going to def2-QZVPP. It isn't extrapolated to a complete basis. Transition metals' outer s and p shells, and the d shells of Ga to Br and In to I, are correlated in these valence bases with no counterpoise correction, which overbinds their saddles and complexes (by up to 26 kJ/mol, or 39%, in a few tests in MP2).", "thermal_terms": "Ideal gases at 1 bar, of rigid rotors with unscaled harmonic vibrations, each in one conformer. The entropy of modes under about 100 cm⁻¹ is damped by Grimme's formula. All the methods share these terms.", "rates": "Transition-state theory from the free reactants over each saddle, with Eckart's tunnelling. That is in series with their meeting, as hard spheres 5 Å across, and with the products' parting, by detailed balance with such a meeting (or for a single product, with its falling apart at kT/h). They're forward rates, in the limit of high pressure, with any complex in a steady state. An error of 10 kJ/mol changes one eightfold at 300 °C. The shared entropies' error can be tenfold too, and isn't in the spread."}, "known_errors": ["Against measurements on small molecules, ωB97M-V missed three of our five marks. Its reaction enthalpies are off by 7 kJ/mol on average (8%) in 27 cases with no transition metal, which passed, and by 20 (24%) in 14 with one, which missed. Its 16 rates of abstraction are off threefold on average, which passed. Its 12 other rates are off twentyfold, and their changes between like cases by 106%, which missed. The worst are its only two of transition metals: Ti(NMe2)4 with NH3 is ten million times too slow, for no known reason, and Fe(CO)4 with H2, which changes spin, 20,000 times too fast. Its 20 activation energies are off by 7 kJ/mol (42%), which missed. In that order CCSD(T), which lacks that Ti case, is off by 6%, 16%, elevenfold, eightfold and 21%. Four more cases have no calculated rate. Nearly all the rates are of silanes and germanes, and none is of Mo, W, Ru, Rh or Ir, nor of an exchange between centres, a silylation, an addition to an oxo or a transfer of O.", "In 47 random cases with a rate, most of them small, a separate search from other random starts gave one over ten times higher in 1 (2%), by 300,000 times, and over ten times lower in 2.", "DFT refines only the potential's lowest saddle for a stage, unless that fails. "], "molecules": {"ScBr3": {"spin": "singlet", "reacting_bonds": ["Sc–Br 2.41 Å, order 1.12"], "charges_e": ["Sc +0.59"], "dipole_D": 0.01, "symmetry_number": 6}, "SiH4": {"spin": "singlet", "reacting_bonds": ["H–Si 1.48 Å, order 0.96"], "dipole_D": 0.0, "symmetry_number": 12}, "Sc(SiH3)Br2": {"spin": "singlet", "reacting_bonds": ["Sc–Si 2.67 Å, order 0.94"], "charges_e": ["Sc +0.58"], "dipole_D": 0.56, "symmetry_number": 2}, "HBr": {"spin": "singlet", "reacting_bonds": ["H–Br 1.42 Å, order 0.99"], "dipole_D": 0.95, "symmetry_number": 1}}, "reaction_enthalpy_at_298_K_kJ_mol": {"ωB97M-V": 221.0, "PW6B95-D3(BJ)": 221.4, "PBE0-D3(BJ)": 214.1, "r²SCAN-D4": 226.9, "CCSD(T)": 225.9, "range": "12.8 kJ/mol, 6% of their mean size", "signs": "agree"}, "of_which_zero_point_kJ_mol": -6.7, "reaction_entropy_at_298_K_J_mol_K": 28.5, "ωB97M-V_reaction_free_energy_at_1_bar_kJ_mol": {"100 °C": 210.6, "200 °C": 207.8, "300 °C": 204.9, "400 °C": 201.9}, "paths": [{"whole_spin": "singlet", "tries": 64, "path": "The lowest found. A lower one may exist.", "stages": [{"no_barrier": "On the potential the free products can fall together into the reactants' complex with no barrier. ωB97X-D3(BJ) single points at 18 places on that approach, from +1 to -290 kJ/mol over those molecules in their lowest spins, show none over 4 kJ/mol, though one between two of them wouldn't show, and that functional and basis tend to bind more than ωB97M-V does."}], "lowest_complexes_found": [{"what": "the reactants' complex", "enthalpy_over_the_free_reactants_at_298_K_kJ_mol": {"ωB97M-V": -40.2, "PW6B95-D3(BJ)": -42.7, "PBE0-D3(BJ)": -43.0, "r²SCAN-D4": -40.6, "range": "2.8 kJ/mol, 7% of their mean size", "signs": "agree"}, "entropy_at_298_K_J_mol_K": -111.3, "parting": ["Sc–Br 2.42 Å, order 1.12", "H–Si 1.52 Å, order 0.71"], "forming": ["Sc–Si 3.12 Å, order 0.22", "H–Br 3.25 Å, order 0.00"], "other_bonds_between_the_two": ["Sc–H 2.08 Å, order 0.24"], "charge_on_the_first_reactants_atoms_e": -0.18}]}], "rates": {"no_saddle": "The methods enter only by the reaction's free energy, so their agreement says nothing of the rate's error.", "°C": [100, 200, 300, 400], "log10_rate_constant_cm3_per_molecule_and_s": {"ωB97M-V": [-39.0, -32.4, -28.1, -25.1], "PW6B95-D3(BJ)": [-39.1, -32.5, -28.2, -25.1], "PBE0-D3(BJ)": [-38.1, -31.7, -27.5, -24.6], "r²SCAN-D4": [-39.8, -33.1, -28.7, -25.5], "CCSD(T)": [-39.7, -33.0, -28.6, -25.5], "range": [1.7, 1.4, 1.2, 0.9]}, "ωB97M-V_log10_chance_per_collision": [-29.6, -23.1, -18.8, -15.8], "ωB97M-V_limited_at_300_°C_by": "the products' parting, so this is only a ceiling, and the need to line up can make the real rate far lower"}, "run_times": ["search over shapes, conformers and spins, with the learned potential OrbMol-v2, 4 runs (2 to 7 atoms): 13 to 17 s each on 4 vCPUs (AMD EPYC, Intel Xeon).", "ωB97X-D3(BJ) relaxations and vibrations, and single points in four functionals, in PySCF, 2 runs (4 to 7 atoms): 132 to 155 s each on 8 vCPUs (AMD EPYC).", "ωB97X-D3(BJ) relaxations and vibrations, and single points in four functionals, in PySCF, 2 runs (2 to 5 atoms): 10 to 24 s each on 4 vCPUs (AMD EPYC).", "search for a reaction's path, with the learned potential OrbMol-v2 (9 atoms): 122 s on 16 vCPUs (AMD EPYC).", "ωB97X-D3(BJ) single points along a path, in PySCF (9 atoms): 267 s on 8 vCPUs (AMD EPYC).", "ωB97X-D3(BJ) relaxation of a complex, its vibrations, and single points in four functionals, in PySCF (9 atoms): 547 s on 8 vCPUs (AMD EPYC).", "CCSD(T) in a triple-zeta basis, and MP2 in that and a quadruple-zeta one, in PySCF (4 atoms): 346 s on 8 vCPUs (AMD EPYC).", "CCSD(T) in a triple-zeta basis, and MP2 in that and a quadruple-zeta one, in PySCF, 2 runs (2 to 5 atoms): 6 to 38 s each on 4 vCPUs (AMD EPYC).", "CCSD(T) in a triple-zeta basis, and MP2 in that and a quadruple-zeta one, in PySCF (7 atoms): 386 s on 16 vCPUs (AMD EPYC)."]}